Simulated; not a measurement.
{"formula": "Al3AsTe3", "space_group": "Cm", "property": "Bader charges", "method": {"name": "r²SCAN+rVV10, with Bader's analysis of the density", "program": "our DFT code", "known_error": "In our tests on over 100 crystals, our DFT code's and VASP's mean charges of an element differed by 0.01 e in the median, and by about 0.3 e at most, in perchlorates, where our DFT code's match a calculation with all the electrons."}, "notes": ["Sites are numbered by element in the order of the structure's list, and are given only where an element's atoms differ by 0.05 e or more.", "A Bader charge is not an oxidation state: in a salt it's usually smaller, and in an alloy it also counts how the atoms share the space.", "Our own script averages the atoms' charges, and gives any maximum of the density on a bond between two like atoms of a non-metal or metalloid to those atoms.", "The values leave out spin–orbit coupling.", "The remaining notes are on the crystal's structure and ground state.", "Without spin–orbit coupling, a narrow gap in r²SCAN+rVV10 of a compound of Sb, Te, Hg or Tl can be too wide as well as too narrow."], "values": {"mean_charges_e": {"Al": 2.0, "As": -2.02, "Te": -1.32}, "charges_of_unlike_sites_e": {"Te1": -1.29, "Te2": -1.35, "Te3": -1.33}, "mean_basin_volumes_Å3": {"Al": 8.4, "As": 39.4, "Te": 45.4}}, "structure": {"cell": {"a": 13.712, "b": 4.106, "c": 7.215, "beta": 99.01}, "sites": [["Al", "2a", 0, 0, 0], ["Al", "2a", 0.2459, 0, 0.7811], ["Al", "2a", 0.4973, 0, 0.5325], ["As", "2a", 0.4299, 0, 0.8302], ["Te", "2a", 0.1869, 0, 0.0964], ["Te", "2a", 0.6904, 0, 0.554], ["Te", "2a", 0.9228, 0, 0.3243]], "relaxed_in": "r²SCAN+rVV10", "starting_structure": "a guess, made by putting other elements into a known structure and scaling its cell"}, "ground_state": {"method": "r²SCAN+rVV10", "program": "our DFT code", "energy_above_hull_meV_per_atom": 23, "magnetic_order": "none"}, "notes_on_the_results": {"notes": ["The remaining notes are on the crystal's structure and ground state.", "Another structure of this formula, one built by analogy in space group Pmn2_1, lies 7 meV per atom below the crystal."]}, "run_times": {"this_property": ["Our DFT code, r²SCAN+rVV10 single point with Bader charges (7 atoms, 200 k-points): 52 s on 4 vCPUs (AMD EPYC)."]}}